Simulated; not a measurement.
{"reaction": "Ru(EtCp)(dmpd) + AlH3 → RuH(dmpd) + AlH2(EtCp)", "what": "Exchange of ligands in the gas: EtCp on Ru changes places with H on the Al of AlH3.", "abbreviations": {"dmpd": "2,4-dimethylpentadienyl, C7H11", "EtCp": "ethylcyclopentadienyl, C7H9"}, "about": "One reaction of two uncharged molecules in the gas. The first is a precursor for atomic layer or chemical vapour deposition, a fragment of one or the product of its earlier exchanges, and the other a co-reactant, etchant, by-product or radical that it may meet. Such reactions run where doses overlap, and are only analogues of those on a surface. The reaction was listed by rule, so the same pair may react faster in another way, and its molecules may never have been made. Each is taken as a monomer, though some, such as BH3 and many of Al's, dimerise. Formulas show which atoms are joined, and no multiple bonds.", "method": {"program": "PySCF 2.15.1, in Gaussian basis sets with density fitting. Elements beyond Kr have scalar-relativistic core potentials, and lighter ones no relativity.", "search": "The learned potential OrbMol-v2 searched each molecule's shapes, conformers and spins. It sought the path from random guesses with the bonds half made, and by drawing the free molecules together, and followed each saddle down on both sides. Isomers of one complex are taken to interconvert freely.", "structures": "The lowest few forms of each molecule and the lowest path's saddles were relaxed in ωB97X-D3(BJ), in def2-TZVP with def2-SVP on C and H. So were that path's intermediates, and the reactants' complex and the deepest one where the potential binds them by over 34 kJ/mol, in one whole spin. That functional also gave the harmonic vibrations (by finite differences), the dipoles, the Mayer bond orders and the Hirshfeld charges, whose free atoms are spherical, spin-restricted Hartree–Fock ones.", "energies": "Single points on those structures in def2-TZVPD, with no counterpoise correction. ωB97M-V is the main method, and each molecule has the spin that is lowest in it. Open shells are unrestricted, and so is a singlet saddle, pair's complex or molecule with a partly filled d shell, where ωB97X-D3(BJ) finds that lower. Those states were tested for stability only in that functional, from which the others start. The d⁰ molecules of Cr, Ru and Os were tested too, unless a doubt says otherwise, but are taken as open shells only where all four functionals prefer that by 8 kJ/mol or more, since exact exchange favours it. Other singlet molecules are restricted and untested. r²SCAN has no exact exchange, and usually puts barriers too low. Spin–orbit coupling is left out, but for the levels of free O, OH and halogen atoms, which are from separate first-order PBE0 runs in our DFT code.", "thermal_terms": "Ideal gases at 1 bar, of rigid rotors with unscaled harmonic vibrations, each in one conformer. The entropy of modes under about 100 cm⁻¹ is damped by Grimme's formula. All the methods share these terms.", "rates": "Transition-state theory from the free reactants over each saddle, with Eckart's tunnelling. That is in series with their meeting, as hard spheres 5 Å across, and with the products' parting, by detailed balance with such a meeting (or for a single product, with its falling apart at kT/h). They're forward rates, in the limit of high pressure, with any complex in a steady state. An error of 10 kJ/mol changes one eightfold at 300 °C. The shared entropies' error can be tenfold too, and isn't in the spread."}, "known_errors": ["Against measurements on small molecules, ωB97M-V missed three of our five marks. Its reaction enthalpies are off by 7 kJ/mol on average (8%) in 27 cases with no transition metal, which passed, and by 20 (24%) in 14 with one, which missed. Its 16 rates of abstraction are off threefold on average, which passed. Its 12 other rates are off twentyfold, and their changes between like cases by 106%, which missed. The worst are its only two of transition metals: Ti(NMe2)4 with NH3 is ten million times too slow, for no known reason, and Fe(CO)4 with H2, which changes spin, 20,000 times too fast. Its 20 activation energies are off by 7 kJ/mol (42%), which missed. In that order CCSD(T), which lacks that Ti case, is off by 6%, 16%, elevenfold, eightfold and 21%. Four more cases have no calculated rate. Nearly all the rates are of silanes and germanes, and none is of Mo, W, Ru, Rh or Ir, nor of an exchange between centres, a silylation, an addition to an oxo or a transfer of O.", "In 47 random cases with a rate, most of them small, a separate search from other random starts gave one over ten times higher in 1 (2%), by 300,000 times, and over ten times lower in 2.", "DFT refines only the potential's lowest saddle for a stage, unless that fails. "], "molecules": {"Ru(EtCp)(dmpd)": {"spin": "singlet", "reacting_bonds": ["Ru–C 2.18 Å, order 0.47; summed over that group's 5 donor atoms, 2.23"], "charges_e": ["Ru +0.34"], "dipole_D": 1.03, "symmetry_number": 1}, "AlH3": {"spin": "singlet", "reacting_bonds": ["Al–H 1.59 Å, order 0.95"], "charges_e": ["Al +0.49"], "dipole_D": 0.0, "symmetry_number": 6}, "RuH(dmpd)": {"spin": "singlet", "reacting_bonds": ["Ru–H 1.64 Å, order 0.88"], "charges_e": ["Ru +0.33"], "dipole_D": 3.11, "symmetry_number": 1}, "AlH2(EtCp)": {"spin": "singlet", "reacting_bonds": ["Al–C 2.22 Å, order 0.47; summed over that group's 5 donor atoms, 1.87"], "charges_e": ["Al +0.39"], "dipole_D": 2.02, "symmetry_number": 1}}, "reaction_enthalpy_at_298_K_kJ_mol": {"ωB97M-V": 218.1, "PW6B95-D3(BJ)": 205.6, "PBE0-D3(BJ)": 205.6, "r²SCAN-D4": 198.2, "range": "19.9 kJ/mol, 10% of their mean size", "signs": "agree"}, "of_which_zero_point_kJ_mol": 0.6, "reaction_entropy_at_298_K_J_mol_K": 58.2, "ωB97M-V_reaction_free_energy_at_1_bar_kJ_mol": {"100 °C": 196.2, "200 °C": 190.1, "300 °C": 183.9, "400 °C": 177.7}, "paths": [{"whole_spin": "singlet", "tries": 92, "path": "The lowest found. A lower one may exist.", "stages": [{"saddle_between": "the reactants' complex and an intermediate with both the old and the new bonds, by descents on the potential, whose saddle is like this one", "imaginary_mode_cm-1": "294i", "enthalpy_over_the_free_reactants_at_298_K_kJ_mol": {"ωB97M-V": 46.7, "PW6B95-D3(BJ)": 32.6, "PBE0-D3(BJ)": 34.3, "r²SCAN-D4": 27.6, "range": "19.1 kJ/mol, 54% of their mean size", "signs": "agree"}, "of_which_zero_point_kJ_mol": 7.4, "entropy_at_298_K_J_mol_K": -165.2, "parting": ["Ru–C 2.17 Å, order 0.42; summed over that group's 5 donor atoms, 1.48", "Al–H 1.60 Å, order 0.77"], "forming": ["Ru–H 2.35 Å, order 0.17", "Al–C 2.22 Å, order 0.42; summed over that group's 5 donor atoms, 0.48"], "other_bonds_between_the_two": ["Ru–Al 3.06 Å, order 0.18"], "charge_on_the_first_reactants_atoms_e": 0.29, "structure_Å": "Ru 0.00 0.00 0.00; C 0.18 -1.89 0.87; H 0.83 -2.62 0.38; H -0.77 -2.33 1.19; C 0.85 -0.93 1.71; C 2.33 -1.02 2.00; H 2.50 -1.63 2.90; H 2.77 -0.03 2.17; H 2.86 -1.50 1.17; C 0.11 0.20 2.18; H 0.68 0.95 2.73; C -1.17 0.61 1.71; C -1.94 -0.18 0.79; H -2.75 0.38 0.30; H -2.21 -1.22 0.99; C -1.64 2.00 2.06; H -2.41 1.94 2.85; H -2.09 2.49 1.19; H -0.82 2.64 2.42; C -3.01 -0.60 -2.63; H -2.67 -1.35 -3.36; H -4.04 -0.32 -2.88; H -3.02 -1.08 -1.64; C -2.10 0.63 -2.64; H -2.50 1.41 -1.98; H -2.09 1.07 -3.65; C -0.67 0.35 -2.24; C 0.40 1.33 -2.32; H 0.35 2.21 -2.97; C 1.61 0.66 -1.97; H 2.59 1.12 -1.91; C 1.31 -0.69 -1.70; H 2.04 -1.47 -1.47; C -0.10 -0.91 -1.97; H -0.60 -1.87 -1.99; Al 0.34 2.93 -0.79; H 0.71 2.17 0.56; H 1.53 3.83 -1.35; H -1.16 3.48 -0.95"}, {"no_saddle_in_DFT": "On the potential the free products can fall together into an intermediate with both the old and the new bonds with no barrier. ωB97X-D3(BJ) single points at 21 places on that approach, from +12 to -283 kJ/mol over those molecules in their lowest spins, rise by 5 kJ/mol, so there may be a barrier of up to about that, but a search from their top found no saddle of this reaction."}], "lowest_complexes_found": [{"what": "the reactants' complex", "enthalpy_over_the_free_reactants_at_298_K_kJ_mol": {"ωB97M-V": -83.3, "PW6B95-D3(BJ)": -90.8, "PBE0-D3(BJ)": -87.2, "r²SCAN-D4": -81.1, "range": "9.7 kJ/mol, 11% of their mean size", "signs": "agree"}, "entropy_at_298_K_J_mol_K": -162.5, "parting": ["Ru–C 2.18 Å, order 0.54; summed over that group's 5 donor atoms, 2.35", "Al–H 1.61 Å, order 0.92"], "forming": ["Ru–H 3.44 Å, order 0.04", "Al–C 2.84 Å, order 0.09"], "other_bonds_between_the_two": ["Ru–Al 2.75 Å, order 0.32"], "charge_on_the_first_reactants_atoms_e": 0.42}, {"what": "an intermediate with both the old and the new bonds", "enthalpy_over_the_free_reactants_at_298_K_kJ_mol": {"ωB97M-V": -50.3, "PW6B95-D3(BJ)": -52.9, "PBE0-D3(BJ)": -64.2, "r²SCAN-D4": -71.4, "range": "21.1 kJ/mol, 35% of their mean size", "signs": "agree"}, "entropy_at_298_K_J_mol_K": -159.5, "parting": ["Ru–C 2.46 Å, order 0.31; summed over that group's 5 donor atoms, 0.64", "Al–H 1.80 Å, order 0.46"], "forming": ["Ru–H 1.68 Å, order 0.47", "Al–C 2.02 Å, order 0.76; summed over that group's 5 donor atoms, 1.10"], "other_bonds_between_the_two": ["Ru–Al 2.39 Å, order 0.60", "Ru–H 1.72 Å, order 0.42"], "charge_on_the_first_reactants_atoms_e": -0.01}]}], "rates": {"°C": [100, 200, 300, 400], "log10_rate_constant_cm3_per_molecule_and_s": {"ωB97M-V": [-37.1, -30.5, -26.3, -23.3], "PW6B95-D3(BJ)": [-35.3, -29.1, -25.1, -22.3], "PBE0-D3(BJ)": [-35.3, -29.1, -25.1, -22.3], "r²SCAN-D4": [-34.3, -28.3, -24.4, -21.7], "range": [2.8, 2.2, 1.9, 1.6]}, "ωB97M-V_log10_chance_per_collision": [-27.7, -21.2, -17.0, -14.0], "ωB97M-V_limited_at_300_°C_by": "the products' parting, so this is only a ceiling, and the need to line up can make the real rate far lower", "ωB97M-V_tunnelling_factor_at_the_highest_saddle": [1.0, 1.0, 1.0, 1.0]}, "doubts": ["Some of these results are doubtful; see the notes after them."], "notes_on_the_results": {"doubts": ["A stage of the singlet path has no saddle in DFT, and its rate takes that stage to be no bottleneck."]}, "run_times": ["search over shapes, conformers and spins, with the learned potential OrbMol-v2 (35 atoms): 311 s on 16 vCPUs (AMD EPYC).", "ωB97X-D3(BJ) relaxations and vibrations, and single points in four functionals, in PySCF (35 atoms): 7,988 s on 16 vCPUs (AMD EPYC).", "search over shapes, conformers and spins, with the learned potential OrbMol-v2, 3 runs (4 to 20 atoms): 13 to 119 s each on 4 vCPUs (AMD EPYC, Intel Xeon).", "ωB97X-D3(BJ) relaxations and vibrations, and single points in four functionals, in PySCF (4 atoms): 15 s on 4 vCPUs (AMD EPYC).", "ωB97X-D3(BJ) relaxations and vibrations, and single points in four functionals, in PySCF, 2 runs (19 to 20 atoms): 908 to 1,868 s each on 8 vCPUs (AMD EPYC, Intel Xeon).", "search for a reaction's path, with the learned potential OrbMol-v2 (39 atoms): 2,769 s on 16 vCPUs (AMD EPYC).", "ωB97X-D3(BJ) saddle search and vibrations, and single points in four functionals, in PySCF (39 atoms): 7,047 s on 16 vCPUs (AMD EPYC).", "ωB97X-D3(BJ) single points along a path, and a saddle search from its top, in PySCF (39 atoms): 8,524 s on 16 vCPUs (AMD EPYC).", "ωB97X-D3(BJ) relaxation of a complex, its vibrations, and single points in four functionals, in PySCF, 2 runs (39 atoms): 8,393 to 10,702 s each on 16 vCPUs (AMD EPYC)."]}